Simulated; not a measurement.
{"what": "One Ar atom of 15 eV hits bare Si(100), with buckled dimers (p(2×2)), after adding 10.2 Cl per nm², along the normal, as an ion from a plasma would", "aimed_at": "point 1 of an evenly scattered sequence", "series": "Other records change one of the energy, the projectile, the angle, the aim and the surface.", "method": "Born–Oppenheimer dynamics on r²SCAN forces from plane-wave PAW DFT in VASP, at a cutoff of 400 eV, with the PAW files Si_GW, H_GW, Cl_h and Ar_GW, the Γ point, Gaussian smearing of 0.08 eV and no dipole correction. Our script moved the atoms by velocity Verlet, with a varying time step. The slab was relaxed in r²SCAN, to forces of 0.03 eV/Å, and starts at rest, with no thermal or zero-point motion. The Ar arrives as a neutral atom with 15 eV far from the surface, and stands for an ion that has been neutralised on its way in. The atoms at the slab's back are on weak springs, with friction and a mass of at least 16 daltons, so that they take up the shock as a deep solid would. Atoms over 6.1 Å to the side of the first contact have a weaker friction, which takes up what would have spread sideways, unless the projectile has touched them or they're off their sites. Spin-polarised states are tried as atoms come loose. They're also tried every 70 steps while a bond is broken. If a trial's state is lower, and the atom or group that gains the moment is loose, that gets the difference back as motion, having been pulled back by too high a state. Otherwise the difference is lost. Whatever comes clear of the slab is taken out of the cell, and its energy is corrected for the rest of its way by calculating it and the slab apart. The run ends 60 fs after the last atom had 1 eV or was on its way out, or at a limit of time or steps. It goes on for up to 510 fs after the hardest collision while a halogen, or a projectile heavier than He, is driven in and most of the energy is potential, since it may then rebound. This one first stopped at 262 fs, and was continued in case a displaced atom had been slow only at its turning point. If a bond has changed, an atom other than H is over 2 Å from its place, or the slab has gained or lost an atom, it's then relaxed with its back held, which is a sudden quench.", "surface": "The slab was cut from the bulk crystal, with 7 atomic layers and an H-capped back. The lowest 2 layers and their H are held. The p(2×2) buckling stands in for the real face's closely related c(4×2). The modified layer is the lowest of 11,095 structures that a search on learned potentials tried, of which r²SCAN+rVV10 in our DFT code relaxed and ranked the best. It needn't be the form that a plasma leaves. For this impact it was repeated sideways, to 2 times the area and thickened by 2.7 Å of its crystal. The cell is Si₁₄₄Cl₂₄H₃₂, over 236 Å², and 15.7 Å thick. Here only 64 atoms count as its back, and the rest are free. Before the impact, as judged by distance, 24 of the cell's 24 Cl atoms are already bonded to the host (as 14 SiCl, 2 SiCl₂ and 2 SiCl₃).", "known_errors": "This is one trajectory, and no yield or mean. The first collision changes smoothly with the aim and the energy, but what leaves and what damage stays can change wholly with a shift of a few tenths of an Å, as a real surface's vibrations would bring. The surface is undamaged, where one under a plasma is soon disordered. The electrons stay in their ground state, so an ion's neutralisation energy and any heating of the electrons are left out. Along the part of its path that lies no more than 1 Å outside the slab, Lindhard and Scharff's formula puts the projectile's loss to them at 1.4 eV (10% of its energy), which is only a rough guide for so slow an atom. The usual cells' sizes and frictions were tested with the learned potential NEP89 and a ZBL repulsion, on 780 impacts of Ar at 25 to 75 eV on 13 surfaces, against cells of about 800 to 1,500 atoms, which for the amorphous ones were wider but no deeper. The projectile's fate was the same in 97%, and the energy that it kept differed by a mean 0.4% of the impact's. Where either cell lost an atom off its top, both lost as many in about 70%. The counts of broken bonds differed by 28% of their mean. This sort of impact hasn't been checked against measurements.", "doubts": ["Some of these results are doubtful; see the notes after them."], "depths": "Depths count down from the host's top, which is the highest atom of its own elements in the slab at rest, outside any loose molecule, and are negative above that. Bonds are judged by distance.", "first_atoms_near_the_line_of_flight_in_r²SCAN": [{"atom": "Cl", "depth_Å": 0.66, "off_the_line_by_Å": 1.55, "bonded_to": "1 Si", "its_shortest_bond_Å": 2.07, "Bader_charge_e": -0.73}, {"atom": "Cl", "depth_Å": 1.95, "off_the_line_by_Å": 1.81, "bonded_to": "1 Si", "its_shortest_bond_Å": 2.07, "Bader_charge_e": -0.75}, {"atom": "Si", "depth_Å": 4.05, "off_the_line_by_Å": 0.89, "bonded_to": "4 Si", "its_shortest_bond_Å": 2.36}, {"atom": "Si", "depth_Å": 5.31, "off_the_line_by_Å": 1.6, "bonded_to": "4 Si", "its_shortest_bond_Å": 2.39}], "outcome_in_r²SCAN": "The Ar is reflected, and keeps 0.81 eV (5.4% of its energy). Nothing else leaves within 643 fs. Once relaxed, atoms of the slab that have moved by over 1 Å: 1 Si and 1 Cl (the deepest began 2.3 Å beneath the host's top). The furthest move is 1.24 Å. Bonds between its remaining atoms that are broken: 1 Si–Si and 1 Si–Cl. New ones: 2 Si–Cl (2.13 to 2.43 Å).", "the_trajectory_in_r²SCAN": {"fs": 643, "steps": 227, "the_projectile's_greatest_depth_Å": 2.97, "its_closest_approaches_Å": {"Cl": 2.07, "Si": 2.64}, "what_came_clear": [{"what": "Ar", "through": "the top", "clear_after_fs": 583, "kinetic_energy_far_away_eV": 0.81, "degrees_from_the_normal": 21, "turned_by_degrees": 159, "cost_of_the_rest_of_its_way_when_taken_out_eV": 0.02}], "greatest_kinetic_energy_of_one_of_the_slab's_atoms_eV": {"Si": {"in_the_trajectory": 0.88, "from_a_head-on_collision_of_two_free_atoms": 14.54}, "Cl": {"in_the_trajectory": 3.47, "from_a_head-on_collision_of_two_free_atoms": 14.95}}, "where_the_energy_is_at_the_end_eV": {"the_motion_of_all_that_left": 0.81, "the_motion_of_all_that_stayed": 3.19, "potential_energy": 4.37, "taken_up_by_friction": 6.27, "lost_by_the_total's_error": 0.37}, "some_steps": {"columns": ["fs", "the projectile's depth, Å", "its kinetic energy, eV", "its nearest atom, Å", "the slab's kinetic energy, eV", "the potential energy, eV"], "rows": [[1.3, -2.67, 15.02, "Cl 3.68", 0.0, -0.02], [8.9, -2.02, 14.96, "Cl 3.10", 0.0, 0.04], [16.6, -1.37, 14.4, "Cl 2.57", 0.01, 0.59], [24.6, -0.73, 12.14, "Cl 2.16", 0.25, 2.61], [29.9, -0.35, 10.14, "Cl 2.07", 1.01, 3.85], [33.6, -0.11, 9.25, "Cl 2.12", 1.87, 3.86], [43.7, 0.45, 7.5, "Cl 2.20", 3.67, 3.78], [55.7, 0.93, 4.58, "Cl 2.17", 5.72, 4.64], [138.7, 2.82, 0.54, "Si 2.70", 4.32, 9.83], [297.7, 2.03, 0.25, "Cl 3.06", 5.12, 7.48], [423.7, 0.43, 0.49, "Cl 2.90", 3.2, 7.38], [555.7, -1.9, 0.84, "Cl 3.76", 3.66, 4.84], [597.7, null, null, null, 3.18, 4.78], [639.7, null, null, null, 3.19, 4.4]]}}, "the_hardest_collision": {"about": "The step with the greatest force on the projectile, before anything had left. Its potential energy counts from the slab at rest and the projectile far away, and is a single point in each method on r²SCAN's structures. ", "fs": 29.9, "depth_Å": -0.35, "nearest_atom": "Cl", "distance_Å": 2.07, "r²SCAN_force_eV_per_Å": 11.1, "the_projectile's_kinetic_energy_eV": 10.14, "potential_energy_eV": {"r²SCAN": 3.85, "r²SCAN+rVV10": 3.71, "PBEsol": 3.49, "RPBE": 4.17}, "the_methods'_spread": "0.68 eV, which is 5% of the impact's energy"}, "afterwards": {"about": "The slab was relaxed in r²SCAN to forces of 0.03 eV/Å, which can leave a few tenths of an eV of strain. The lasting energy is that of this slab, and of each atom or group that was taken out, relaxed and at rest, over the untouched slab's and the free projectile's. The other methods' are single points on r²SCAN's structures. One k-point couples the damage to its periodic images, so each method's value includes +0.01 eV, by which a shifted 2×2 mesh changes r²SCAN's on the same structures.", "lasting_energy_eV (negative is downhill)": {"r²SCAN": 1.74, "r²SCAN+rVV10": 1.7, "PBEsol": 1.47, "RPBE": 1.75}, "methods_on_its_sign": "they agree", "starting_places_with_no_like_atom_within_1_Å": "1 Si and 1 Cl", "the_furthest_moves_of_over_1_Å": ["Cl from 1.78 -0.35 -1.95 to 2.50 0.65 -1.80", "Si from 1.36 3.57 -2.31 to 1.62 2.55 -2.17"]}, "starting_structure": {"about": "36 atoms at and beneath the first contact, relaxed in r²SCAN. All places are in Cartesian Å, with x and y from the aim, and z from the host's top. The line of flight crosses x = y = 0 at z = 3.02.", "cell": [[10.872, 10.872, 0.0], [-10.872, 10.872, 0.0], [0.0, 0.0, 29.7]], "r²SCAN_gap_on_these_k-points_eV": 1.4, "atoms": ["Cl 0.24 3.94 1.03", "Cl 2.74 1.81 0.64", "Cl 3.25 5.06 0.57", "Si 1.97 3.58 0.00", "Cl -0.94 1.24 -0.66", "Cl 0.06 -4.04 -1.08", "Cl -5.04 1.19 -1.07", "Cl 5.84 1.19 -1.07", "Cl -2.55 -1.71 -1.09", "Cl 4.07 -2.50 -1.21", "Cl -2.87 4.34 -1.24", "Cl 1.78 -0.35 -1.95", "Si 1.36 3.57 -2.31", "Si -0.50 2.03 -2.52", "Si 3.10 -1.69 -2.82", "Si 0.64 -4.97 -2.83", "Si 0.64 5.90 -2.83", "Si -2.72 -0.93 -2.99", "Si -4.56 0.63 -3.00", "Si -2.21 3.56 -3.03", "Cl -4.46 -3.97 -3.03", "Si -0.88 0.11 -4.05", "Si 1.77 -3.18 -4.06", "Si 4.52 -0.34 -4.17", "Si -1.02 5.17 -4.27", "Si -3.75 2.41 -4.30", "Si -3.49 -2.71 -4.34", "Si 2.30 3.06 -4.39", "Si 0.44 -1.54 -5.31", "Si 3.22 1.15 -5.47", "Si -2.24 -4.22 -5.61", "Si -2.27 1.17 -5.64", "Si 0.45 3.90 -5.65", "Si 1.80 -0.23 -6.77", "Si -0.86 -2.84 -6.88", "Si -0.89 2.51 -6.97"]}, "notes_on_the_results": {"doubts": ["The total energy fell by up to 0.37 eV (2% of the impact's energy)."]}, "run_times": ["r²SCAN relaxation in VASP (200 atoms): 1,520 s on 32 vCPUs (AMD EPYC).", "single points of a free atom or molecule in VASP, in several spin states (r²SCAN) (1 atoms): 32 s on 16 vCPUs (AMD EPYC).", "a leg of a r²SCAN trajectory in VASP, 4 runs (201 atoms): 3,552 to 7,441 s each on 32 vCPUs (AMD EPYC, Intel Xeon).", "r²SCAN relaxation in VASP, after an impact, 2 runs (200 to 201 atoms): 2,630 to 6,133 s each on 32 vCPUs (AMD EPYC, Intel Xeon).", "single points in VASP (r²SCAN, r²SCAN+rVV10, PBEsol, RPBE), 3 runs (200 to 201 atoms): 481 to 760 s each on 32 vCPUs (AMD EPYC).", "single points of a free atom or molecule in VASP, in several spin states (r²SCAN, r²SCAN+rVV10, PBEsol, RPBE) (1 atoms): 54 s on 16 vCPUs (AMD EPYC).", "single point in VASP (r²SCAN), 2 runs (200 atoms): 723 to 775 s each on 32 vCPUs (Intel Xeon).", "r²SCAN single point in VASP, with Bader's charges by critic2 (200 atoms): 354 s on 32 vCPUs (Intel Xeon)."]}